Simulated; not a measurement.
{"material": "R-3m CaCN₂(01-12) on Pm-3m SrTiO₃(100)", "family": "junctions of semiconductors and insulators", "design": {"substrate": "SrTiO3", "film": "CaCN2", "fit": 1}, "method": "One abrupt interface between two stoichiometric slabs in vacuum, at 0 K, with the film strained to the substrate. Indices are on the axes of each space group's standard setting. Each crystal was relaxed beforehand in r²SCAN+rVV10 in VASP. The learned potential PET-MAD ranked its faces and endings, and with D3 chose the arrangement, and but for magnetic metals and some other magnets set the film's thinning and inner displacements and each slab's far face, which DFT holds as they are. r²SCAN+rVV10 in our DFT code (PAW, 480 eV, dipole correction) relaxed up to 6 Å on each side of the interface, and the same atoms of each slab alone, for up to three pairs of endings. The values are those of the pair with the highest work of separation less the cost of its two cuts, which is the potential's less what the bare slabs gain in DFT. Band edges are those of the unstrained bulk crystals in HSE06, plus any spin–orbit shift from r²SCAN in VASP, lined up by the atoms' potentials in each slab's middle, and followed to the interface along any field there.", "check_against_measurements": {"summary": "The valence offsets were compared with published measurements on 103 pairs, whatever face was measured, and the conduction offsets on 40, many of them derived from measured gaps. They were 0.91 and 0.93 eV off (root mean square). Half of the valence offsets were within 0.38 eV, but 19 missed by over 1 eV, and the worst by 3.9 eV. Sorted afterwards, those with a face that is said to be made neutral by a partly filled plane, or with a warning of a field, did no better than predicting no change, and those with a gap of over 6 eV were about 1.2 eV off. The work and the dipole are unchecked. About a fifth of the library was added after this comparison: most of its magnets, ordered alloys and semimetals, every crystal of over 24 atoms, and those with Pr, Nd or a noble gas.", "properties": {"valence offset": {"bar": "missed, with a mean error in a change of 0.92 eV, against a bar of 0.35 and 1.76 for predicting no change", "least_change_taken_as_resolved": "0.95 eV"}, "conduction offset": {"bar": "missed, with a mean error in a change of 0.70 eV, against a bar of 0.35 and 1.42 for predicting no change", "least_change_taken_as_resolved": "0.95 eV"}}}, "known_limit": "Our DFT code often warns that a k-mesh, which is shifted off Γ, lacks the crystal's symmetry. For 107 bulk crystals with that warning, the HSE06 gaps were within 0.1 eV of VASP's. Its effect on the slabs is untested.", "warnings": ["Nothing tests how far the two crystals would react in time, or whether this interface could be grown. Other faces, endings or oxygen contents can give very different values."], "substrate": {"formula": "SrTiO3", "space_group": "Pm-3m", "lattice_lengths_A": [3.902, 3.902, 3.902], "face": "(100)", "cells_in_the_ending": 1, "outer_planes_before_relaxing": "TiO₂, SrO at 2.0 Å", "on_the_relaxed_bare_face": "each element's outermost atom lies at a depth of 0.0 Å for O, 0.1 Å for Ti and 1.8 Å for Sr", "hse06_gap_eV": 3.34, "r2scan_rvv10_gap_without_spin_orbit_coupling_eV": 2.27, "spin_orbit_coupling_included": true, "bare_ionisation_energy_eV": 7.15, "bare_electron_affinity_eV": 3.82}, "film": {"formula": "CaCN2", "space_group": "R-3m", "lattice_lengths_A": [3.667, 3.667, 14.834], "face": "(01-12)", "cells_in_the_ending": 1, "outer_planes_before_relaxing": "N, CaC at 0.5 Å, N at 1.0 Å, N at 2.9 Å", "on_the_relaxed_bare_face": "each element's outermost atom lies at a depth of 0.0 Å for N, 0.3 Å for C and 0.3 Å for Ca", "note": "The lattice lengths are the unstrained crystal's, and the bare levels the strained film's.", "hse06_gap_eV": 4.85, "r2scan_rvv10_gap_without_spin_orbit_coupling_eV": 3.92, "spin_orbit_coupling_included": false, "bare_ionisation_energy_eV": 5.37, "bare_electron_affinity_eV": 0.52}, "fit": "3 cells of CaCN₂(01-12) on 4 of SrTiO₃(100), with [01-1-1] along [011], in 60.9 Å² and 184 atoms; the film is strained by +2.6% and +0.3% in the plane and −1.4% along its normal", "values": {"valence_offset_eV": 0.78, "conduction_offset_eV": 2.3, "work_of_separation_J_per_m2": 1.11, "shortest_distance_across_A": 2.22, "interface_dipole_eV": -1.0, "alignment": "staggered (type II), with the lower conduction edge in SrTiO₃ and the higher valence edge in CaCN₂"}, "standard_errors": {}, "definitions": {"valence_offset_eV": "The film's valence edge less the substrate's.", "conduction_offset_eV": "The film's conduction edge less the substrate's.", "work_of_separation_J_per_m2": "The energy to part the interface into two relaxed slabs, with the film still strained.", "shortest_distance_across_A": "The shortest distance between an atom of the substrate and one of the film.", "interface_dipole_eV": "How far joining raises the film's levels against the substrate's, from where a common vacuum level puts them."}, "search": ["the learned potential PET-MAD, with D3's dispersion, relaxed 32 placings of 2 pairs of endings, and has a work of separation of 1.14 J/m² for this one", "SrTiO₃ ends, before relaxing and in one cell of its face, in TiO₂, SrO at 2.0 Å", "CaCN₂ ends, before relaxing and in one cell of its face, in N, CaC at 0.5 Å, N at 1.0 Å, N at 2.9 Å"], "other_endings": ["in the same DFT with SrTiO₃ ending in SrO, TiO₂ at 2.0 Å, which ranks 0.57 J/m² behind: valence offset −0.24 eV, conduction offset +1.28 eV, dipole +0.54 eV and work of separation 0.55 J/m², with a bare ionisation energy of 4.59 eV for SrTiO₃ and Ca–O nearest across (its joined cell's furthest atom, of N, moved 0.53 Å)"], "bonding": "shortest distance across 2.22 Å (N–Ti, the film's atom first); contacts within 1.17 times their covalent radii and 0.7 Å of both atoms' shortest: N–Ti 4.9 per nm² at 2.22–2.26 Å, Ca–O 6.6 per nm² at 2.33–2.57 Å, Ca–Ti 1.6 per nm² at 3.06 Å", "structure": {"cell_A": [[3.902, 3.902, 0.0], [-7.804, 7.804, 0.0], [0.0, 0.0, 51.2]], "symbols": "Sr O Ti O O Sr O Ti O O Sr O Ti O O Sr O Ti O O Sr O Ti O O Sr O Ti O O Sr O Ti O O Sr O Ti O O Sr O Ti O O Sr O Ti O O Sr O Ti O O Sr O Ti O O Sr O Ti O O Sr O Ti O O Sr O Ti O O Sr O Ti O O Sr O Ti O O Sr O Ti O O Sr O Ti O O Sr O Ti O O N Ca C N N Ca C N N Ca C N N Ca C N N Ca C N N Ca C N N Ca C N N Ca C N N Ca C N N Ca C N N Ca C N N Ca C N N Ca C N N Ca C N N Ca C N N Ca C N N Ca C N N Ca C N N Ca C N N Ca C N N Ca C N", "substrate_atoms": 100, "positions_from_the_learned_potential_A": [[-3.9, 3.9, 7.01], [-1.95, 5.85, 6.81], [-1.95, 5.85, 8.71], [-3.9, 5.85, 8.75], [-1.95, 3.9, 8.75], [-3.9, 3.9, 10.76], [-1.95, 5.85, 10.72], [-1.95, 5.85, 12.65], [-3.9, 5.85, 12.65], [-1.95, 3.9, 12.65], [-3.9, 3.9, 14.6], [-1.95, 5.85, 14.6], [-1.95, 5.85, 16.55], [-3.9, 5.85, 16.55], [-1.95, 3.9, 16.55], [-3.9, 3.9, 18.5], [-1.95, 5.85, 18.5], [-2.03, 5.88, 20.47], [-3.9, 5.72, 20.4], [-1.82, 3.9, 20.36], [-3.99, 4.01, 22.49], [-2.06, 5.72, 22.4], [-1.94, 5.92, 24.34], [-3.78, 5.77, 24.58], [-1.83, 3.77, 24.46], [-3.9, 7.81, 7.01], [-1.95, 9.75, 6.81], [-5.85, 5.85, 8.71], [-3.9, 9.75, 8.75], [-1.95, 7.8, 8.75], [-3.9, 7.8, 10.76], [-1.95, 9.75, 10.72], [-1.95, 9.76, 12.65], [-3.9, 9.76, 12.65], [-1.95, 7.8, 12.65], [-3.9, 7.8, 14.6], [-1.95, 9.76, 14.6], [-1.95, 9.76, 16.55], [-3.9, 9.76, 16.55], [-1.95, 7.8, 16.55], [-3.9, 7.8, 18.5], [-1.95, 9.76, 18.5], [-5.89, 5.9, 20.48], [-3.88, 9.86, 20.52], [-2.05, 7.79, 20.53], [-3.95, 7.84, 22.57], [-5.74, 5.96, 22.47], [-2.08, 9.83, 24.42], [-3.89, 9.78, 24.25], [-1.93, 7.77, 24.24], [-7.8, 7.81, 7.01], [-5.86, 9.75, 6.81], [1.95, 1.95, 8.71], [-0.0, 1.95, 8.75], [-5.85, 7.8, 8.75], [-7.8, 7.8, 10.76], [-5.85, 9.75, 10.72], [-5.85, 9.76, 12.65], [0.0, 1.95, 12.65], [-5.85, 7.8, 12.65], [0.0, 0.0, 14.6], [-5.85, 9.76, 14.6], [-5.85, 9.76, 16.55], [0.0, 1.95, 16.55], [-5.85, 7.8, 16.55], [0.0, 0.0, 18.5], [-5.85, 9.76, 18.5], [1.89, 1.96, 20.46], [0.03, 1.82, 20.37], [-5.71, 7.79, 20.41], [3.89, 3.9, 22.44], [-5.95, 9.62, 22.42], [1.81, 2.09, 24.33], [-0.01, 1.89, 24.47], [-5.82, 7.79, 24.59], [0.0, 3.9, 7.01], [1.95, 5.85, 6.81], [-1.95, 1.95, 8.71], [-0.0, 5.85, 8.75], [1.95, 3.9, 8.75], [0.0, 3.9, 10.76], [1.95, 5.85, 10.72], [1.95, 5.85, 12.65], [0.0, 5.85, 12.65], [1.95, 3.9, 12.65], [0.0, 3.9, 14.6], [1.95, 5.85, 14.6], [1.95, 5.85, 16.55], [0.0, 5.85, 16.55], [1.95, 3.9, 16.55], [0.0, 3.9, 18.5], [1.95, 5.85, 18.5], [-2.0, 2.0, 20.38], [0.03, 5.95, 20.51], [1.86, 3.89, 20.49], [-0.06, 3.95, 22.36], [-1.75, 2.06, 22.3], [1.87, 5.89, 24.06], [0.05, 5.85, 24.01], [1.91, 3.91, 24.06], [-1.48, 5.07, 44.39], [0.89, 4.84, 44.04], [-2.32, 4.23, 44.12], [-3.17, 3.38, 43.82], [0.83, 4.78, 41.63], [-3.24, 3.31, 41.3], [0.01, 3.96, 41.24], [-3.41, 5.74, 40.85], [0.47, 7.04, 38.84], [-0.95, 2.94, 38.38], [-0.3, 6.2, 38.38], [-1.07, 5.35, 37.93], [-1.22, 2.75, 35.96], [-1.34, 5.15, 35.5], [1.91, 5.8, 35.5], [-1.46, 7.55, 35.05], [-1.62, 4.96, 33.08], [0.87, 4.76, 32.63], [-2.39, 4.11, 32.63], [-3.16, 3.26, 32.17], [0.77, 4.62, 30.15], [0.62, 7.02, 29.72], [-0.03, 3.82, 29.67], [-3.57, 5.52, 29.38], [0.6, 6.92, 27.22], [-0.77, 3.09, 26.65], [-0.36, 6.29, 26.81], [-1.32, 5.62, 26.41], [-4.08, 7.67, 44.39], [-1.71, 7.44, 44.04], [-4.92, 6.83, 44.12], [-5.77, 5.98, 43.82], [-1.77, 7.38, 41.63], [-5.84, 5.91, 41.3], [-2.59, 6.56, 41.24], [-6.01, 8.34, 40.85], [-2.13, 9.65, 38.84], [-3.55, 5.55, 38.38], [-2.9, 8.8, 38.38], [-3.67, 7.95, 37.93], [-3.82, 5.35, 35.96], [-3.94, 7.75, 35.5], [-0.69, 8.4, 35.5], [-4.06, 10.16, 35.05], [-4.22, 7.56, 33.08], [-1.74, 7.36, 32.63], [-4.99, 6.71, 32.63], [-5.76, 5.86, 32.17], [-1.88, 7.14, 30.14], [-2.09, 9.56, 29.8], [-2.73, 6.33, 29.75], [-6.12, 8.08, 29.4], [-2.12, 9.57, 26.59], [-3.65, 5.47, 26.91], [-2.97, 8.69, 26.89], [-3.76, 7.87, 27.23], [1.12, 2.47, 44.39], [-4.31, 10.04, 44.04], [0.28, 1.63, 44.12], [-0.57, 0.78, 43.82], [-4.37, 9.99, 41.63], [-0.63, 0.71, 41.3], [-5.19, 9.16, 41.24], [-0.81, 3.14, 40.85], [3.07, 4.44, 38.84], [-6.15, 8.15, 38.38], [2.3, 3.6, 38.38], [1.53, 2.75, 37.93], [-6.43, 7.95, 35.96], [1.26, 2.55, 35.5], [-3.29, 11.01, 35.5], [1.14, 4.95, 35.05], [0.98, 2.36, 33.08], [-4.34, 9.96, 32.63], [0.21, 1.51, 32.63], [-0.56, 0.66, 32.17], [-4.51, 9.78, 30.14], [3.18, 4.47, 29.73], [-5.31, 8.93, 29.77], [-0.83, 3.03, 29.19], [3.12, 4.45, 27.24], [-6.14, 8.05, 26.94], [2.45, 3.52, 26.85], [1.74, 2.58, 26.47]], "relaxed_positions_A": [[-3.9, 3.9, 7.01], [-1.95, 5.85, 6.81], [-1.95, 5.85, 8.71], [-3.9, 5.85, 8.75], [-1.95, 3.9, 8.75], [-3.9, 3.9, 10.76], [-1.95, 5.85, 10.72], [-1.95, 5.85, 12.65], [-3.9, 5.85, 12.65], [-1.95, 3.9, 12.65], [-3.9, 3.9, 14.6], [-1.95, 5.85, 14.6], [-1.95, 5.85, 16.55], [-3.9, 5.85, 16.55], [-1.95, 3.9, 16.55], [-3.9, 3.9, 18.5], [-1.95, 5.85, 18.5], [-2.01, 5.88, 20.47], [-3.9, 5.74, 20.41], [-1.84, 3.9, 20.37], [-3.97, 4.0, 22.49], [-2.05, 5.73, 22.41], [-1.93, 5.92, 24.33], [-3.78, 5.76, 24.57], [-1.82, 3.78, 24.46], [-3.9, 7.81, 7.01], [-1.95, 9.75, 6.81], [-5.85, 5.85, 8.71], [-3.9, 9.75, 8.75], [-1.95, 7.8, 8.75], [-3.9, 7.8, 10.76], [-1.95, 9.75, 10.72], [-1.95, 9.76, 12.65], [-3.9, 9.76, 12.65], [-1.95, 7.8, 12.65], [-3.9, 7.8, 14.6], [-1.95, 9.76, 14.6], [-1.95, 9.76, 16.55], [-3.9, 9.76, 16.55], [-1.95, 7.8, 16.55], [-3.9, 7.8, 18.5], [-1.95, 9.76, 18.5], [-5.88, 5.89, 20.47], [-3.88, 9.83, 20.52], [-2.03, 7.79, 20.52], [-3.95, 7.83, 22.56], [-5.74, 5.95, 22.47], [-2.08, 9.81, 24.41], [-3.9, 9.77, 24.26], [-1.93, 7.77, 24.25], [-7.8, 7.81, 7.01], [-5.86, 9.75, 6.81], [1.95, 1.95, 8.71], [-0.0, 1.95, 8.75], [-5.85, 7.8, 8.75], [-7.8, 7.8, 10.76], [-5.85, 9.75, 10.72], [-5.85, 9.76, 12.65], [0.0, 1.95, 12.65], [-5.85, 7.8, 12.65], [0.0, 0.0, 14.6], [-5.85, 9.76, 14.6], [-5.85, 9.76, 16.55], [0.0, 1.95, 16.55], [-5.85, 7.8, 16.55], [0.0, 0.0, 18.5], [-5.85, 9.76, 18.5], [1.91, 1.96, 20.45], [0.02, 1.85, 20.38], [-5.74, 7.79, 20.42], [3.9, 3.9, 22.44], [-5.94, 9.62, 22.43], [1.84, 2.08, 24.32], [-0.0, 1.9, 24.47], [-5.82, 7.78, 24.58], [0.0, 3.9, 7.01], [1.95, 5.85, 6.81], [-1.95, 1.95, 8.71], [-0.0, 5.85, 8.75], [1.95, 3.9, 8.75], [0.0, 3.9, 10.76], [1.95, 5.85, 10.72], [1.95, 5.85, 12.65], [0.0, 5.85, 12.65], [1.95, 3.9, 12.65], [0.0, 3.9, 14.6], [1.95, 5.85, 14.6], [1.95, 5.85, 16.55], [0.0, 5.85, 16.55], [1.95, 3.9, 16.55], [0.0, 3.9, 18.5], [1.95, 5.85, 18.5], [-1.98, 2.0, 20.39], [0.02, 5.93, 20.51], [1.88, 3.89, 20.5], [-0.05, 3.94, 22.37], [-1.77, 2.06, 22.32], [1.88, 5.88, 24.09], [0.05, 5.85, 24.04], [1.93, 3.91, 24.07], [-1.51, 5.04, 44.25], [0.86, 4.81, 43.9], [-2.35, 4.2, 43.98], [-3.2, 3.35, 43.68], [0.8, 4.75, 41.49], [-3.27, 3.28, 41.16], [-0.02, 3.93, 41.1], [-3.44, 5.7, 40.71], [0.44, 7.01, 38.7], [-0.98, 2.91, 38.24], [-0.33, 6.16, 38.24], [-1.1, 5.31, 37.79], [-1.25, 2.71, 35.82], [-1.37, 5.12, 35.36], [1.88, 5.77, 35.36], [-1.49, 7.52, 34.91], [-1.65, 4.92, 32.94], [0.84, 4.72, 32.49], [-2.42, 4.07, 32.49], [-3.19, 3.22, 32.03], [0.76, 4.61, 30.04], [0.6, 7.0, 29.61], [-0.05, 3.8, 29.6], [-3.59, 5.49, 29.33], [0.63, 6.91, 27.15], [-0.73, 3.13, 26.61], [-0.36, 6.28, 26.8], [-1.34, 5.62, 26.45], [-4.11, 7.64, 44.25], [-1.74, 7.41, 43.9], [-4.95, 6.8, 43.98], [-5.8, 5.95, 43.68], [-1.8, 7.35, 41.49], [-5.87, 5.88, 41.16], [-2.62, 6.53, 41.1], [-6.04, 8.3, 40.71], [-2.16, 9.61, 38.7], [-3.58, 5.51, 38.24], [-2.93, 8.76, 38.24], [-3.7, 7.91, 37.79], [-3.86, 5.32, 35.82], [-3.97, 7.72, 35.36], [-0.72, 8.37, 35.36], [-4.09, 10.12, 34.91], [-4.25, 7.52, 32.94], [-1.77, 7.32, 32.49], [-5.02, 6.67, 32.49], [-5.79, 5.83, 32.03], [-1.89, 7.12, 30.02], [-2.12, 9.54, 29.63], [-2.74, 6.31, 29.68], [-6.15, 8.06, 29.35], [-2.13, 9.56, 26.66], [-3.66, 5.44, 26.87], [-2.98, 8.67, 26.91], [-3.79, 7.83, 27.19], [1.09, 2.44, 44.25], [-4.34, 10.01, 43.9], [0.25, 1.6, 43.98], [-0.6, 0.74, 43.68], [-4.4, 9.95, 41.49], [-0.66, 0.68, 41.16], [-5.22, 9.13, 41.1], [-0.84, 3.1, 40.71], [3.04, 4.41, 38.7], [-6.18, 8.11, 38.24], [2.27, 3.56, 38.24], [1.5, 2.71, 37.79], [-6.46, 7.92, 35.82], [1.23, 2.52, 35.36], [-3.33, 10.97, 35.36], [1.11, 4.92, 34.91], [0.95, 2.32, 32.94], [-4.37, 9.93, 32.49], [0.18, 1.47, 32.49], [-0.59, 0.62, 32.03], [-4.52, 9.78, 30.02], [3.16, 4.46, 29.62], [-5.34, 8.92, 29.68], [-0.86, 3.0, 29.15], [3.11, 4.49, 27.16], [-6.16, 8.04, 26.89], [2.45, 3.52, 26.83], [1.75, 2.56, 26.49]], "largest_force_eV_per_A": 0.043}, "run_times": ["structure search with the learned potential PET-MAD and D3 (184 atoms): 424 s on 16 vCPUs (Intel Xeon).", "r²SCAN+rVV10 potentials and edges of a bulk crystal in our DFT code, 2 runs (4 to 5 atoms): 4 to 5 s each on 16 vCPUs (AMD EPYC).", "HSE06 band edges of a bulk crystal in our DFT code, 2 runs (4 to 5 atoms): 5 to 8 s each on 16 vCPUs (Intel Xeon).", "r²SCAN+rVV10 relaxation of a slab in our DFT code, 5 runs (84 to 184 atoms): 79 to 867 s each on 16 vCPUs (AMD EPYC, Intel Xeon).", "r²SCAN+rVV10 single point of a slab in our DFT code, 5 runs (84 to 184 atoms): 20 to 285 s each on 16 vCPUs (AMD EPYC)."]}